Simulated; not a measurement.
{"material": "amorphous Si₉₄Sr₆ oxide", "family": "silicate, aluminate and oxynitride glasses", "design": {"Al": 0, "Mg": 0, "Sr": 6, "La": 0, "Y": 0, "Sc": 0, "Ta": 0, "Ti": 0, "nitrogen": 0}, "nominal_atomic_percent": {"Si": 31.97, "Sr": 2.04, "O": 65.99}, "method": "One small cell of this glass, which a learned potential quenched from the melt. r²SCAN in the DFT code relaxed the atoms without spin, in a cell whose volume the potential had set, and HSE06 was run on the result. A gap lies between a cell's highest filled and lowest empty levels at Γ, so tail and defect states count. The formation energy is from the elements' crystals and O₂ and N₂ molecules, with no correction. The quench is many orders of magnitude faster than any real melt's, and the glass has no hydrogen or pores, so a deposited film may be denser or lighter. This composition may crystallise or unmix when it is really melted.", "check_against_measurements": "None of these values has been checked against measurements.", "atoms_in_the_cell": {"O": 53, "Si": 26, "Sr": 1}, "shows_crystalline_order": false, "formation_energy_ev_per_atom": -2.939, "r2scan_gap_ev": 4.704, "hse06_gap_ev": 5.748, "relaxation": {"converged": true, "steps": 7, "energy_change_ev": -0.103, "largest_force_left_ev_per_angstrom": 0.059}, "structure_from_the_learned_potential": {"cubic_cell_side_angstrom": 10.636, "positions_angstrom": {"O": [[6.02, 8.307, 5.053], [0.057, 8.001, 7.91], [6.398, 6.323, 6.823], [5.379, 8.712, 7.519], [8.91, 0.124, 10.578], [2.29, 7.333, 1.699], [3.47, 8.22, 3.926], [6.967, 6.12, 9.384], [7.982, 8.311, 7.005], [9.941, 8.532, 1.263], [9.586, 6.157, 6.513], [0.43, 9.522, 9.855], [5.177, 6.13, 3.984], [8.594, 8.3, 9.7], [9.522, 10.229, 3.631], [10.003, 8.672, 5.604], [1.618, 3.574, 3.973], [4.87, 10.484, 0.86], [5.626, 0.303, 9.036], [0.513, 0.985, 2.114], [8.667, 1.6, 2.205], [5.488, 8.326, 2.484], [4.464, 5.791, 8.425], [2.812, 1.541, 8.123], [1.353, 5.888, 10.302], [6.738, 1.662, 0.412], [1.803, 1.601, 5.697], [10.187, 2.035, 4.365], [3.82, 4.913, 5.941], [6.969, 1.717, 6.522], [2.664, 8.799, 8.569], [0.327, 3.816, 6.166], [2.363, 4.67, 1.784], [6.198, 8.256, 0.061], [2.888, 2.02, 2.245], [10.34, 4.615, 8.554], [3.367, 10.161, 6.467], [6.208, 3.986, 5.265], [8.467, 3.867, 6.696], [0.941, 8.537, 3.604], [3.391, 7.393, 6.578], [2.042, 0.997, 10.63], [7.251, 10.047, 1.756], [1.914, 3.455, 9.595], [9.123, 7.55, 3.432], [4.195, 3.799, 3.559], [2.529, 9.968, 2.095], [4.254, 2.244, 10.262], [6.266, 3.947, 7.924], [0.949, 10.452, 7.445], [1.996, 5.448, 7.786], [10.629, 6.006, 1.867], [8.135, 6.631, 1.052]], "Si": [[2.772, 3.516, 2.86], [6.046, 5.506, 8.199], [5.018, 7.732, 3.889], [7.886, 0.754, 1.091], [9.906, 1.066, 3.118], [5.884, 9.291, 1.284], [6.955, 3.286, 6.56], [6.443, 7.903, 6.557], [2.327, 8.53, 2.81], [1.524, 5.963, 1.277], [9.439, 7.104, 1.905], [2.256, 0.648, 6.916], [9.833, 4.617, 6.992], [0.82, 2.751, 5.084], [2.031, 0.795, 1.606], [9.552, 7.727, 6.796], [1.243, 4.83, 9.079], [3.739, 8.81, 7.311], [1.066, 9.159, 8.433], [3.406, 5.874, 7.175], [9.638, 9.281, 10.52], [10.054, 8.773, 4.022], [7.453, 7.297, 10.362], [2.756, 2.079, 9.646], [5.343, 1.025, 10.392], [4.878, 4.702, 4.71]], "Sr": [[7.557, 0.071, 7.965]]}}, "structure_relaxed_by_dft": {"cubic_cell_side_angstrom": 10.636, "positions_angstrom": {"O": [[5.986, 8.345, 5.073], [0.003, 7.987, 7.921], [6.352, 6.322, 6.797], [5.363, 8.705, 7.553], [8.947, 0.177, 10.608], [2.311, 7.329, 1.705], [3.469, 8.257, 3.916], [7.012, 6.138, 9.328], [7.963, 8.299, 6.994], [9.961, 8.539, 1.255], [9.568, 6.126, 6.504], [0.406, 9.539, 9.835], [5.145, 6.158, 4.006], [8.554, 8.37, 9.721], [9.492, 10.218, 3.666], [10.009, 8.626, 5.592], [1.603, 3.547, 3.967], [4.902, 10.464, 0.806], [5.698, 0.359, 8.994], [0.519, 0.974, 2.185], [8.65, 1.594, 2.252], [5.51, 8.327, 2.488], [4.47, 5.791, 8.451], [2.796, 1.49, 8.156], [1.364, 5.888, 10.307], [6.747, 1.662, 0.422], [1.792, 1.588, 5.713], [10.161, 2.015, 4.422], [3.854, 4.886, 5.97], [6.961, 1.734, 6.454], [2.624, 8.771, 8.551], [0.351, 3.807, 6.188], [2.35, 4.665, 1.797], [6.165, 8.21, 0.061], [2.897, 2.033, 2.242], [10.37, 4.619, 8.561], [3.355, 10.143, 6.483], [6.247, 4.014, 5.231], [8.484, 3.828, 6.755], [0.937, 8.553, 3.586], [3.414, 7.378, 6.571], [1.992, 1.023, 0.019], [7.278, 10.012, 1.704], [1.948, 3.463, 9.594], [9.116, 7.55, 3.403], [4.191, 3.821, 3.575], [2.534, 9.978, 2.075], [4.253, 2.208, 10.266], [6.245, 3.947, 7.889], [0.927, 10.424, 7.423], [2.009, 5.465, 7.786], [0.011, 6.026, 1.872], [8.162, 6.639, 1.019]], "Si": [[2.78, 3.519, 2.871], [6.045, 5.503, 8.187], [5.012, 7.755, 3.894], [7.882, 0.762, 1.11], [9.882, 1.059, 3.158], [5.894, 9.273, 1.266], [6.954, 3.289, 6.531], [6.411, 7.909, 6.569], [2.33, 8.544, 2.794], [1.537, 5.965, 1.282], [9.451, 7.112, 1.88], [2.243, 0.628, 6.923], [9.84, 4.597, 7.009], [0.815, 2.735, 5.094], [2.022, 0.813, 1.627], [9.523, 7.697, 6.783], [1.271, 4.835, 9.08], [3.729, 8.796, 7.319], [1.036, 9.14, 8.419], [3.435, 5.865, 7.182], [9.621, 9.321, 10.533], [10.043, 8.754, 4.008], [7.449, 7.307, 10.347], [2.757, 2.065, 9.664], [5.374, 1.021, 10.366], [4.897, 4.719, 4.717]], "Sr": [[7.624, 0.156, 7.903]]}}, "run_times": ["a learned potential's quench at 7 K/ps in LAMMPS, 4 melts to a run, 4 runs (400 atoms): 4,424 to 4,548 s each on 4 vCPUs (AMD EPYC).", "a learned potential's quench of 6 small cells in LAMMPS (79 atoms): 205 s on 4 vCPUs (AMD EPYC).", "r²SCAN relaxation, 6 runs (79 to 80 atoms): 18 to 76 s each on 16 vCPUs (AMD EPYC, Intel Xeon).", "r²SCAN single point, 6 runs (79 to 80 atoms): 7 to 29 s each on 16 vCPUs (AMD EPYC, Intel Xeon).", "HSE06 single point, 6 runs (79 to 80 atoms): 13 to 25 s each on 16 vCPUs (AMD EPYC, Intel Xeon)."]}